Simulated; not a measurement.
{"material": "C2/m Zn₂V₂O₇(111) on Fm-3m CaO(100)", "family": "junctions of semiconductors and insulators", "design": {"substrate": "CaO", "film": "Zn2V2O7", "fit": 1}, "method": "One abrupt interface between two stoichiometric slabs in vacuum, at 0 K, with the film strained to the substrate. Indices are on the axes of each space group's standard setting. Each crystal was relaxed beforehand in r²SCAN+rVV10 in VASP. The learned potential PET-MAD ranked its faces and endings, and with D3 chose the arrangement, and but for magnetic metals and some other magnets set the film's thinning and inner displacements and each slab's far face, which DFT holds as they are. r²SCAN+rVV10 in our DFT code (PAW, 480 eV, dipole correction) relaxed up to 6 Å on each side of the interface, and the same atoms of each slab alone, for up to three pairs of endings. The values are those of the pair with the highest work of separation less the cost of its two cuts, which is the potential's less what the bare slabs gain in DFT. Band edges are those of the unstrained bulk crystals in HSE06, plus any spin–orbit shift from r²SCAN in VASP, lined up by the atoms' potentials in each slab's middle, and followed to the interface along any field there.", "check_against_measurements": {"summary": "The valence offsets were compared with published measurements on 103 pairs, whatever face was measured, and the conduction offsets on 40, many of them derived from measured gaps. They were 0.91 and 0.93 eV off (root mean square). Half of the valence offsets were within 0.38 eV, but 19 missed by over 1 eV, and the worst by 3.9 eV. Sorted afterwards, those with a face that is said to be made neutral by a partly filled plane, or with a warning of a field, did no better than predicting no change, and those with a gap of over 6 eV were about 1.2 eV off. The work and the dipole are unchecked. About a fifth of the library was added after this comparison: most of its magnets, ordered alloys and semimetals, every crystal of over 24 atoms, and those with Pr, Nd or a noble gas.", "properties": {"valence offset": {"bar": "missed, with a mean error in a change of 0.92 eV, against a bar of 0.35 and 1.76 for predicting no change", "least_change_taken_as_resolved": "0.95 eV"}, "conduction offset": {"bar": "missed, with a mean error in a change of 0.70 eV, against a bar of 0.35 and 1.42 for predicting no change", "least_change_taken_as_resolved": "0.95 eV"}}}, "known_limit": "Our DFT code often warns that a k-mesh, which is shifted off Γ, lacks the crystal's symmetry. For 107 bulk crystals with that warning, the HSE06 gaps were within 0.1 eV of VASP's. Its effect on the slabs is untested.", "warnings": ["Nothing tests whether the two crystals would react, or whether this interface could be grown. Other faces, endings or oxygen contents can give very different values."], "caution": "Some of these results are doubtful; see the notes after them.", "substrate": {"formula": "CaO", "space_group": "Fm-3m", "lattice_lengths_A": [4.793, 4.793, 4.793], "face": "(100)", "cells_in_the_ending": 1, "outer_planes_before_relaxing": "CaO, CaO at 2.4 Å", "hse06_gap_eV": 5.31, "r2scan_rvv10_gap_without_spin_orbit_coupling_eV": 4.16, "spin_orbit_coupling_included": false, "bare_ionisation_energy_eV": 5.2, "bare_electron_affinity_eV": -0.12}, "film": {"formula": "Zn2V2O7", "space_group": "C2/m", "lattice_lengths_A": [6.448, 8.465, 4.968], "face": "(111)", "cells_in_the_ending": 1, "outer_planes_before_relaxing": "O, ZnVO at 0.5 Å, O at 0.8 Å, O at 1.1 Å", "note": "The lattice lengths are the unstrained crystal's, and the bare levels the strained film's.", "hse06_gap_eV": 3.45, "r2scan_rvv10_gap_without_spin_orbit_coupling_eV": 2.27, "spin_orbit_coupling_included": true, "bare_ionisation_energy_eV": 8.32, "bare_electron_affinity_eV": 4.87}, "fit": "2 cells of Zn₂V₂O₇(111) on 7 of CaO(100), with [11-2] along [01-3], in 80.4 Å² and 244 atoms; the film is strained by +1.9% and −4.5% in the plane and +1.8% along its normal", "values": {"valence_offset_eV": -1.4, "conduction_offset_eV": -3.26, "work_of_separation_J_per_m2": 0.96, "shortest_distance_across_A": 1.95, "interface_dipole_eV": 1.73, "alignment": "staggered (type II), with the lower conduction edge in Zn₂V₂O₇ and the higher valence edge in CaO"}, "standard_errors": {}, "definitions": {"valence_offset_eV": "The film's valence edge less the substrate's.", "conduction_offset_eV": "The film's conduction edge less the substrate's.", "work_of_separation_J_per_m2": "The energy to part the interface into two relaxed slabs, with the film still strained.", "shortest_distance_across_A": "The shortest distance between an atom of the substrate and one of the film.", "interface_dipole_eV": "How far joining raises the film's levels against the substrate's, from where a common vacuum level puts them."}, "search": ["the learned potential PET-MAD, with D3's dispersion, relaxed 32 placings of 2 pairs of endings, and has a work of separation of 1.07 J/m² for this one", "CaO ends, before relaxing and in one cell of its face, in CaO, CaO at 2.4 Å", "Zn₂V₂O₇ ends, before relaxing and in one cell of its face, in O, ZnVO at 0.5 Å, O at 0.8 Å, O at 1.1 Å"], "other_endings": ["in the same DFT with Zn₂V₂O₇ ending in O, ZnVO at 1.5 Å, O at 1.7 Å, O at 2.1 Å, which ranks 0.05 J/m² behind: valence offset −1.41 eV, conduction offset −3.27 eV, dipole +1.58 eV and work of separation 0.98 J/m² (its joined cell's furthest atom, of O, moved 2.70 Å; less sure, for a rearranged joined cell and a rearranged bare slab)"], "bonding": "shortest distance across 1.95 Å (V–O, the film's atom first); contacts within 1.17 times their covalent radii and 0.7 Å of both atoms' shortest: V–O 2.5 per nm² at 1.95–2.51 Å, Zn–O 1.2 per nm² at 1.99 Å, O–Ca 9.9 per nm² at 2.29–2.76 Å", "structure": {"cell_A": [[3.389, 6.778, 0.0], [-10.168, 3.389, 0.0], [0.0, 0.0, 50.4]], "symbols": "Ca O Ca O Ca O Ca O Ca O Ca O Ca O Ca O Ca O Ca O Ca O Ca O Ca O Ca O Ca O Ca O Ca O Ca O Ca O Ca O Ca O Ca O Ca O Ca O Ca O Ca O Ca O Ca O Ca O Ca O Ca O Ca O Ca O Ca O Ca O Ca O Ca O Ca O Ca O Ca O Ca O Ca O Ca O Ca O Ca O Ca O Ca O Ca O Ca O Ca O Ca O Ca O Ca O Ca O Ca O Ca O O O Zn V O O O V Zn O O O O Zn V O O O V Zn O O O O Zn V O O O V Zn O O O O Zn V O O O V Zn O O O O Zn V O O O V Zn O O O O Zn V O O O V Zn O O O O Zn V O O O V Zn O O O O Zn V O O O V Zn O O O O Zn V O O O V Zn O O O O Zn V O O O V Zn O O O O Zn V O O O V Zn O O O O Zn V O O O V Zn O O", "substrate_atoms": 112, "positions_from_the_learned_potential_A": [[-5.08, 5.08, 6.67], [-6.78, 3.39, 6.7], [-6.78, 3.39, 9.03], [-5.08, 5.08, 9.04], [-5.08, 5.08, 11.43], [-6.78, 3.39, 11.43], [-6.78, 3.39, 13.82], [-5.08, 5.08, 13.82], [-5.08, 5.08, 16.22], [-6.78, 3.39, 16.22], [-6.78, 3.39, 18.62], [-5.08, 5.08, 18.62], [-5.06, 5.09, 21.0], [-6.79, 3.4, 20.95], [-6.72, 3.36, 23.36], [-5.1, 5.09, 23.22], [-5.08, 8.47, 6.67], [-6.78, 6.78, 6.7], [-6.78, 6.78, 9.03], [-5.08, 8.47, 9.04], [-5.08, 8.47, 11.43], [-6.78, 6.78, 11.43], [-6.78, 6.78, 13.82], [-5.08, 8.47, 13.82], [-5.08, 8.47, 16.22], [-6.78, 6.78, 16.22], [-6.78, 6.78, 18.62], [-5.08, 8.47, 18.62], [-5.06, 8.44, 21.01], [-6.83, 6.81, 20.99], [-6.72, 6.72, 23.44], [-5.06, 8.4, 23.27], [-1.69, 5.08, 6.67], [-3.39, 3.39, 6.7], [-3.39, 3.39, 9.03], [-1.7, 5.08, 9.04], [-1.69, 5.08, 11.43], [-3.39, 3.39, 11.43], [-3.39, 3.39, 13.82], [-1.69, 5.08, 13.82], [-1.69, 5.08, 16.22], [-3.39, 3.39, 16.22], [-3.39, 3.39, 18.62], [-1.69, 5.08, 18.62], [-1.73, 5.11, 21.02], [-3.34, 3.38, 20.97], [-3.46, 3.5, 23.5], [-1.7, 5.12, 23.26], [-1.69, 8.47, 6.67], [-3.39, 6.78, 6.7], [-3.39, 6.78, 9.03], [-1.7, 8.47, 9.04], [-5.08, 1.69, 11.43], [-3.39, 6.78, 11.43], [-3.39, 6.78, 13.82], [-5.08, 1.69, 13.82], [-1.69, 8.47, 16.22], [-3.39, 6.78, 16.22], [-3.39, 6.78, 18.62], [-5.08, 1.69, 18.62], [-5.08, 1.7, 20.97], [-3.38, 6.78, 20.93], [-3.38, 6.78, 23.59], [-4.99, 1.77, 23.15], [-8.47, 5.08, 6.67], [-6.78, 10.16, 6.7], [-6.78, 10.17, 9.03], [-8.47, 5.08, 9.04], [-8.47, 5.08, 11.43], [0.0, 0.0, 11.43], [0.0, 0.0, 13.82], [-8.47, 5.08, 13.82], [-8.47, 5.08, 16.22], [0.0, 0.0, 16.22], [3.39, 6.78, 18.62], [-8.47, 5.08, 18.62], [-8.46, 5.07, 21.03], [3.34, 6.77, 21.03], [-6.63, 10.08, 23.47], [-8.49, 5.1, 23.33], [1.7, 5.08, 6.67], [-0.0, 3.39, 6.7], [0.0, 3.39, 9.03], [1.69, 5.08, 9.04], [1.69, 5.08, 11.43], [0.0, 3.39, 11.43], [0.0, 3.39, 13.82], [1.69, 5.08, 13.82], [1.69, 5.08, 16.22], [0.0, 3.39, 16.22], [-0.0, 3.39, 18.62], [1.69, 5.08, 18.62], [1.69, 5.09, 21.03], [0.0, 3.38, 20.99], [-0.06, 3.38, 23.34], [1.56, 5.1, 23.76], [-1.69, 1.69, 6.67], [-0.0, 6.78, 6.7], [0.0, 6.78, 9.03], [-1.7, 1.69, 9.04], [-1.69, 1.69, 11.43], [0.0, 6.78, 11.43], [-0.0, 6.78, 13.82], [-1.69, 1.69, 13.82], [-1.69, 1.69, 16.22], [0.0, 6.78, 16.22], [-0.0, 6.78, 18.62], [-1.69, 1.69, 18.62], [-1.7, 1.69, 21.03], [0.07, 6.78, 21.01], [-0.12, 6.85, 23.44], [-1.58, 1.63, 23.71], [-8.63, 5.13, 43.73], [1.64, 5.13, 43.16], [-7.88, 6.72, 42.88], [-8.86, 3.88, 42.62], [-2.62, 2.44, 41.48], [-0.18, 7.23, 43.09], [-0.98, 4.64, 42.34], [0.37, 5.76, 42.27], [-0.7, 2.73, 41.54], [-0.2, 0.74, 41.84], [1.14, 3.38, 41.2], [0.83, 6.08, 40.63], [-0.83, 2.05, 39.65], [2.89, 6.83, 39.91], [1.74, 3.8, 39.63], [-7.07, 8.22, 39.66], [-7.69, 5.74, 39.14], [-8.83, 3.26, 38.96], [-2.25, 2.36, 38.76], [-0.14, 6.25, 38.7], [0.58, 4.19, 38.44], [1.72, 7.13, 38.1], [-1.81, 2.72, 37.13], [-0.67, 5.66, 36.78], [0.06, 3.63, 36.6], [-1.1, 0.69, 36.47], [0.35, 1.55, 36.35], [2.79, 5.88, 35.99], [-8.3, 6.81, 35.64], [-6.85, 7.68, 35.52], [-8.0, 4.74, 35.39], [-2.19, 1.02, 35.2], [-1.05, 3.95, 34.86], [-6.27, 8.01, 33.89], [-8.53, 4.18, 33.54], [0.68, 7.23, 33.35], [-0.48, 4.29, 33.23], [0.97, 5.15, 33.1], [0.03, 2.7, 32.75], [2.49, 7.02, 32.4], [0.55, 1.12, 32.27], [-7.38, 8.34, 32.15], [-1.57, 4.63, 31.96], [-0.43, 7.56, 31.62], [-9.04, 4.84, 30.65], [-7.71, 7.55, 29.99], [-2.03, 4.06, 30.08], [-3.13, 1.17, 30.04], [-1.68, 2.04, 30.13], [0.89, 6.33, 29.64], [-0.15, 3.88, 29.08], [1.26, 4.8, 28.96], [-0.03, 1.81, 28.9], [-6.18, 9.93, 28.87], [-8.57, 5.24, 27.59], [1.84, 5.0, 27.33], [-1.32, 1.71, 27.4], [-6.6, 9.28, 27.08], [-8.51, 5.27, 25.93], [-1.09, 5.32, 26.49], [-2.52, 3.14, 25.65], [0.52, 7.17, 25.77], [-1.54, 1.5, 25.76], [0.84, 4.98, 25.62], [0.36, 3.0, 25.56], [-0.01, 0.45, 25.68], [-3.55, 3.44, 43.73], [-3.44, 6.82, 43.16], [-2.79, 5.02, 42.88], [-3.78, 2.19, 42.62], [-7.7, 4.13, 41.48], [-5.26, 8.92, 43.09], [-6.06, 6.33, 42.34], [-4.71, 7.46, 42.27], [-5.78, 4.43, 41.54], [-5.29, 2.43, 41.84], [-3.94, 5.08, 41.2], [-4.26, 7.77, 40.63], [-5.91, 3.74, 39.65], [-2.2, 8.52, 39.91], [-3.34, 5.5, 39.63], [-1.98, 6.53, 39.66], [-2.61, 4.05, 39.14], [-3.75, 1.57, 38.96], [-7.34, 4.05, 38.76], [-5.22, 7.94, 38.7], [-4.51, 5.89, 38.44], [-3.37, 8.82, 38.1], [-6.9, 4.41, 37.13], [-5.76, 7.35, 36.78], [-5.03, 5.32, 36.6], [-6.18, 2.38, 36.47], [-4.73, 3.24, 36.35], [-2.29, 7.57, 35.99], [-3.21, 5.11, 35.64], [-1.77, 5.99, 35.52], [-2.92, 3.04, 35.39], [-7.27, 2.72, 35.2], [-6.13, 5.65, 34.86], [-1.19, 6.32, 33.89], [-3.44, 2.49, 33.54], [-4.41, 8.93, 33.35], [-5.56, 5.99, 33.23], [-4.11, 6.85, 33.1], [-5.06, 4.4, 32.75], [-2.59, 8.72, 32.4], [-4.54, 2.81, 32.27], [-2.29, 6.65, 32.15], [-6.65, 6.32, 31.96], [-5.51, 9.25, 31.62], [-3.96, 3.15, 30.65], [-2.97, 5.91, 30.41], [-7.02, 5.72, 30.12], [-8.32, 2.95, 30.06], [-6.82, 3.79, 30.09], [-4.36, 8.11, 29.65], [-5.38, 5.67, 28.7], [-3.87, 6.56, 29.14], [-4.97, 3.51, 28.98], [-4.08, 1.43, 28.66], [-3.08, 4.11, 28.24], [-2.88, 6.78, 27.85], [-6.25, 2.94, 27.69], [-1.13, 7.31, 26.93], [-2.63, 4.56, 26.63], [-7.07, 6.19, 25.69], [-7.6, 3.58, 25.5], [-5.12, 8.09, 26.79], [-3.64, 9.0, 26.42], [-5.46, 6.14, 26.72], [-3.91, 5.38, 25.84], [-2.5, 8.08, 25.58]], "relaxed_positions_A": [[-5.08, 5.08, 6.67], [-6.78, 3.39, 6.7], [-6.78, 3.39, 9.03], [-5.08, 5.08, 9.04], [-5.08, 5.08, 11.43], [-6.78, 3.39, 11.43], [-6.78, 3.39, 13.82], [-5.08, 5.08, 13.82], [-5.08, 5.08, 16.22], [-6.78, 3.39, 16.22], [-6.78, 3.39, 18.62], [-5.08, 5.08, 18.62], [-5.07, 5.09, 20.99], [-6.8, 3.4, 20.98], [-6.72, 3.36, 23.36], [-5.11, 5.09, 23.24], [-5.08, 8.47, 6.67], [-6.78, 6.78, 6.7], [-6.78, 6.78, 9.03], [-5.08, 8.47, 9.04], [-5.08, 8.47, 11.43], [-6.78, 6.78, 11.43], [-6.78, 6.78, 13.82], [-5.08, 8.47, 13.82], [-5.08, 8.47, 16.22], [-6.78, 6.78, 16.22], [-6.78, 6.78, 18.62], [-5.08, 8.47, 18.62], [-5.06, 8.44, 21.01], [-6.83, 6.8, 21.02], [-6.72, 6.71, 23.43], [-5.07, 8.4, 23.29], [-1.69, 5.08, 6.67], [-3.39, 3.39, 6.7], [-3.39, 3.39, 9.03], [-1.7, 5.08, 9.04], [-1.69, 5.08, 11.43], [-3.39, 3.39, 11.43], [-3.39, 3.39, 13.82], [-1.69, 5.08, 13.82], [-1.69, 5.08, 16.22], [-3.39, 3.39, 16.22], [-3.39, 3.39, 18.62], [-1.69, 5.08, 18.62], [-1.72, 5.11, 21.01], [-3.33, 3.38, 21.01], [-3.47, 3.51, 23.48], [-1.68, 5.12, 23.3], [-1.69, 8.47, 6.67], [-3.39, 6.78, 6.7], [-3.39, 6.78, 9.03], [-1.7, 8.47, 9.04], [-5.08, 1.69, 11.43], [-3.39, 6.78, 11.43], [-3.39, 6.78, 13.82], [-5.08, 1.69, 13.82], [-1.69, 8.47, 16.22], [-3.39, 6.78, 16.22], [-3.39, 6.78, 18.62], [-5.08, 1.69, 18.62], [-5.08, 1.71, 20.97], [-3.38, 6.78, 20.98], [-3.38, 6.79, 23.54], [-4.99, 1.76, 23.17], [-8.47, 5.08, 6.67], [-6.78, 10.16, 6.7], [-6.78, 10.17, 9.03], [-8.47, 5.08, 9.04], [-8.47, 5.08, 11.43], [0.0, 0.0, 11.43], [0.0, 0.0, 13.82], [-8.47, 5.08, 13.82], [-8.47, 5.08, 16.22], [0.0, 0.0, 16.22], [3.39, 6.78, 18.62], [-8.47, 5.08, 18.62], [-8.46, 5.07, 21.03], [3.34, 6.77, 21.07], [-6.64, 10.06, 23.47], [-8.5, 5.09, 23.4], [1.7, 5.08, 6.67], [-0.0, 3.39, 6.7], [0.0, 3.39, 9.03], [1.69, 5.08, 9.04], [1.69, 5.08, 11.43], [0.0, 3.39, 11.43], [0.0, 3.39, 13.82], [1.69, 5.08, 13.82], [1.69, 5.08, 16.22], [0.0, 3.39, 16.22], [0.0, 3.39, 18.62], [1.69, 5.08, 18.62], [1.69, 5.08, 20.99], [0.0, 3.38, 21.02], [-0.05, 3.39, 23.34], [1.56, 5.09, 23.78], [-1.69, 1.69, 6.67], [-0.0, 6.78, 6.7], [0.0, 6.78, 9.03], [-1.7, 1.69, 9.04], [-1.69, 1.69, 11.43], [0.0, 6.78, 11.43], [0.0, 6.78, 13.82], [-1.69, 1.69, 13.82], [-1.69, 1.69, 16.22], [0.0, 6.78, 16.22], [0.0, 6.78, 18.62], [-1.69, 1.69, 18.62], [-1.7, 1.7, 20.97], [0.07, 6.78, 21.03], [-0.12, 6.85, 23.42], [-1.57, 1.65, 23.81], [-8.65, 5.13, 43.72], [1.62, 5.12, 43.14], [-7.9, 6.71, 42.86], [-8.88, 3.87, 42.61], [-2.64, 2.43, 41.47], [-0.2, 7.22, 43.08], [-0.99, 4.63, 42.33], [0.36, 5.76, 42.26], [-0.72, 2.73, 41.53], [-0.22, 0.73, 41.82], [1.13, 3.37, 41.18], [0.81, 6.07, 40.62], [-0.85, 2.04, 39.64], [2.87, 6.82, 39.9], [1.72, 3.8, 39.62], [-7.08, 8.22, 39.65], [-7.71, 5.73, 39.12], [-8.85, 3.26, 38.95], [-2.27, 2.35, 38.75], [-0.16, 6.24, 38.69], [0.56, 4.19, 38.43], [1.7, 7.12, 38.09], [-1.83, 2.71, 37.12], [-0.69, 5.65, 36.77], [0.04, 3.62, 36.58], [-1.12, 0.68, 36.46], [0.33, 1.54, 36.33], [2.78, 5.87, 35.98], [-8.32, 6.8, 35.63], [-6.87, 7.67, 35.51], [-8.02, 4.73, 35.38], [-2.21, 1.01, 35.19], [-1.07, 3.95, 34.85], [-6.29, 8.01, 33.88], [-8.54, 4.17, 33.53], [0.66, 7.23, 33.34], [-0.5, 4.29, 33.22], [0.96, 5.14, 33.09], [0.01, 2.7, 32.74], [2.47, 7.02, 32.39], [0.53, 1.11, 32.26], [-7.4, 8.33, 32.13], [-1.59, 4.62, 31.95], [-0.45, 7.55, 31.6], [-9.06, 4.83, 30.64], [-7.72, 7.54, 30.01], [-2.03, 4.06, 30.05], [-3.11, 1.16, 30.03], [-1.68, 2.06, 30.14], [0.94, 6.34, 29.66], [-0.15, 3.91, 29.1], [1.26, 4.8, 28.98], [-0.03, 1.81, 28.86], [-6.18, 9.92, 28.88], [-8.58, 5.23, 27.59], [1.84, 5.0, 27.36], [-1.33, 1.74, 27.41], [-6.61, 9.29, 27.07], [-8.53, 5.27, 25.91], [-1.11, 5.29, 26.53], [-2.61, 3.12, 25.68], [0.52, 7.14, 25.77], [-1.55, 1.49, 25.75], [0.82, 4.99, 25.62], [0.34, 3.0, 25.57], [-0.0, 0.45, 25.69], [-3.57, 3.43, 43.72], [-3.46, 6.82, 43.14], [-2.81, 5.02, 42.86], [-3.8, 2.18, 42.61], [-7.72, 4.12, 41.47], [-5.28, 8.91, 43.08], [-6.08, 6.32, 42.33], [-4.73, 7.45, 42.26], [-5.8, 4.42, 41.53], [-5.31, 2.43, 41.82], [-3.96, 5.07, 41.18], [-4.27, 7.77, 40.62], [-5.93, 3.74, 39.64], [-2.22, 8.51, 39.9], [-3.36, 5.49, 39.62], [-2.0, 6.52, 39.65], [-2.63, 4.04, 39.12], [-3.77, 1.56, 38.95], [-7.35, 4.04, 38.75], [-5.24, 7.93, 38.69], [-4.52, 5.88, 38.43], [-3.39, 8.82, 38.09], [-6.91, 4.4, 37.12], [-5.78, 7.35, 36.77], [-5.05, 5.32, 36.58], [-6.2, 2.38, 36.46], [-4.75, 3.23, 36.33], [-2.31, 7.56, 35.98], [-3.23, 5.11, 35.63], [-1.79, 5.98, 35.51], [-2.94, 3.03, 35.38], [-7.29, 2.71, 35.19], [-6.15, 5.64, 34.85], [-1.21, 6.31, 33.88], [-3.46, 2.48, 33.53], [-4.43, 8.92, 33.34], [-5.58, 5.98, 33.22], [-4.13, 6.84, 33.09], [-5.08, 4.39, 32.74], [-2.61, 8.71, 32.39], [-4.55, 2.8, 32.26], [-2.31, 6.64, 32.13], [-6.67, 6.31, 31.95], [-5.53, 9.25, 31.6], [-3.98, 3.14, 30.64], [-2.99, 5.9, 30.43], [-7.03, 5.72, 30.07], [-8.31, 2.92, 30.04], [-6.83, 3.8, 30.12], [-4.35, 8.09, 29.66], [-5.41, 5.69, 28.69], [-3.88, 6.53, 29.13], [-4.97, 3.52, 28.96], [-4.07, 1.41, 28.66], [-3.12, 4.16, 28.28], [-2.87, 6.81, 27.87], [-6.28, 2.91, 27.75], [-1.13, 7.3, 26.89], [-2.65, 4.54, 26.64], [-7.09, 6.2, 25.68], [-7.56, 3.57, 25.53], [-5.13, 8.08, 26.82], [-3.65, 9.0, 26.45], [-5.49, 6.14, 26.69], [-3.91, 5.39, 25.86], [-2.5, 8.09, 25.61]], "largest_force_eV_per_A": 0.062}, "notes_on_the_results": {"warnings": ["The joined cell has rearranged, moving an atom of Zn in Zn₂V₂O₇ by 1.7 Å, and another search could end elsewhere.", "Alone, the slab of Zn₂V₂O₇ has rearranged, moving an atom of O by 1.4 Å. Its bare levels are that slab's, and the work is measured against it."]}, "run_times": ["structure search with the learned potential PET-MAD and D3 (244 atoms): 1,014 s on 16 vCPUs (AMD EPYC).", "r²SCAN+rVV10 potentials and edges of a bulk crystal in our DFT code, 2 runs (2 to 11 atoms): 4 to 6 s each on 16 vCPUs (AMD EPYC).", "HSE06 band edges of a bulk crystal in our DFT code, 2 runs (2 to 11 atoms): 8 to 9 s each on 16 vCPUs (AMD EPYC).", "r²SCAN+rVV10 relaxation of a slab in our DFT code, 5 runs (112 to 244 atoms): 41 to 1,027 s each on 16 vCPUs (AMD EPYC, Intel Xeon).", "r²SCAN+rVV10 single point of a slab in our DFT code, 5 runs (112 to 244 atoms): 28 to 534 s each on 16 vCPUs (AMD EPYC, Intel Xeon)."]}